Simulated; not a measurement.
{"series": "Local modes of Fe_Ga–Be_i in wurtzite GaN, by charge", "what_changes": "the charge", "about": "These values are gathered from the members' own records, and the series may have further members that aren't given here. A pair of members is compared in the methods that have both. The methods disagree on it if two put it in opposite orders, each by more than any stated margin, and it's otherwise too close to tell if one is within that margin. Signs are counted likewise. A percentage is null where the mean size is within the margin. Agreement between methods doesn't show that they're right.", "quantities": [{"quantity": "the harmonic wavenumber of the highest local vibrational mode of the defect's light atoms and their neighbours, in cm⁻¹", "methods_and_checks": ["Plane-wave PAW DFT in VASP, by finite displacements, in cells of 64 to 224 sites. Each method relaxes the defect itself, on one fixed lattice. A mode counts as local only outside the host's phonon bands, so a defect with none may still vibrate faster than one whose mode lies in a gap between them. Another method's value is for the mode that is highest in r²SCAN, though it may not be that method's own highest. It's r²SCAN's value times their ratio, which may be from a smaller cell or fewer k-points. A small v is a vacancy. For modes of heavier atoms, r²SCAN passed a check against 45 measured lines in semiconductors, with none in an oxide. It found no mode for one. Its harmonic values of the rest were 2.0% off on average and 9% at worst, and its changes between defects in one host were 8% off, with the right sign in 269 of the 270 that were over 3%. HSE06 was about 2% off, and PBEsol and RPBE 3 to 4% too low."], "members": [{"member": "0", "note": "In r²SCAN it lies 34% above the host's phonon bands. The light atom with the largest share is Be (66%), which is nearest to N at 1.60 Å and N at 1.62 Å.", "r²SCAN": 993.0, "HSE06": 1004.0, "PBEsol": 939.0, "RPBE": 979.0}, {"member": "+1", "note": "In r²SCAN it lies 23% above the host's phonon bands. The light atom with the largest share is Be (69%), which is nearest to N at 1.64 Å and N at 1.64 Å.", "r²SCAN": 916.0, "HSE06": 911.0, "PBEsol": 907.0, "RPBE": 922.0}, {"member": "+2", "note": "In r²SCAN it lies 14% above the host's phonon bands. The light atom with the largest share is Be (67%), which is nearest to N at 1.66 Å and N at 1.68 Å.", "r²SCAN": 845.0, "HSE06": 860.0, "PBEsol": 828.0, "RPBE": 841.0}], "agreement": {"margin": 10.0, "all methods": {"on_each_member's_sign": {"agree": 3, "disagree": 0}, "on_each_pair's_order": {"agree": 3, "disagree": 0}}, "HSE06 against r²SCAN": {"on_each_member's_sign": {"agree": 3, "disagree": 0}, "on_each_pair's_order": {"agree": 3, "disagree": 0}, "mean_difference": 7.0, "mean_absolute_difference_as_percent_of_the_mean_size": 1.1, "mean_absolute_difference_in_changes_between_members_as_percent_of_their_mean_size": 13.5}, "PBEsol against r²SCAN": {"on_each_member's_sign": {"agree": 3, "disagree": 0}, "on_each_pair's_order": {"agree": 3, "disagree": 0}, "mean_difference": -26.7, "mean_absolute_difference_as_percent_of_the_mean_size": 2.9, "mean_absolute_difference_in_changes_between_members_as_percent_of_their_mean_size": 30.4}, "RPBE against r²SCAN": {"on_each_member's_sign": {"agree": 3, "disagree": 0}, "on_each_pair's_order": {"agree": 3, "disagree": 0}, "mean_difference": -4.0, "mean_absolute_difference_as_percent_of_the_mean_size": 0.9, "mean_absolute_difference_in_changes_between_members_as_percent_of_their_mean_size": 13.5}}}]}